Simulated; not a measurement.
{"material": "Pnma LaCrO₃(001) on Fm-3m Xe(110)", "family": "junctions of semiconductors and insulators", "design": {"substrate": "Xe", "film": "LaCrO3", "fit": 1}, "method": "One abrupt interface between two stoichiometric slabs in vacuum, at 0 K, with the film strained to the substrate. Indices are on the axes of each space group's standard setting. Each crystal was relaxed beforehand in r²SCAN+rVV10 in VASP. The learned potential PET-MAD ranked its faces and endings, and with D3 chose the arrangement, and but for magnetic metals and some other magnets set the film's thinning and inner displacements and each slab's far face, which DFT holds as they are. r²SCAN+rVV10 in our DFT code (PAW, 480 eV, dipole correction) relaxed up to 6 Å on each side of the interface, and the same atoms of each slab alone, for up to three pairs of endings. The values are those of the pair with the highest work of separation less the cost of its two cuts, which is the potential's less what the bare slabs gain in DFT. Band edges are those of the unstrained bulk crystals in HSE06, plus any spin–orbit shift from r²SCAN in VASP, lined up by the atoms' potentials in each slab's middle, and followed to the interface along any field there.", "check_against_measurements": {"summary": "The valence offsets were compared with published measurements on 103 pairs, whatever face was measured, and the conduction offsets on 40, many of them derived from measured gaps. They were 0.91 and 0.93 eV off (root mean square). Half of the valence offsets were within 0.38 eV, but 19 missed by over 1 eV, and the worst by 3.9 eV. Sorted afterwards, those with a face that is said to be made neutral by a partly filled plane, or with a warning of a field, did no better than predicting no change, and those with a gap of over 6 eV were about 1.2 eV off. The work and the dipole are unchecked. About a fifth of the library was added after this comparison: most of its magnets, ordered alloys and semimetals, every crystal of over 24 atoms, and those with Pr, Nd or a noble gas.", "properties": {"valence offset": {"bar": "missed, with a mean error in a change of 0.92 eV, against a bar of 0.35 and 1.76 for predicting no change", "least_change_taken_as_resolved": "0.95 eV"}, "conduction offset": {"bar": "missed, with a mean error in a change of 0.70 eV, against a bar of 0.35 and 1.42 for predicting no change", "least_change_taken_as_resolved": "0.95 eV"}}}, "known_limit": "Our DFT code often warns that a k-mesh, which is shifted off Γ, lacks the crystal's symmetry. For 107 bulk crystals with that warning, the HSE06 gaps were within 0.1 eV of VASP's. Its effect on the slabs is untested.", "warnings": ["HSE06 can miss a magnet's gap by over 1 eV. It makes those of iron(III)'s and chromium(III)'s oxides too wide, and those of manganese(II)'s compounds too narrow.", "Nothing tests how far the two crystals would react in time, or whether this interface could be grown. Other faces, endings or oxygen contents can give very different values."], "caution": "Some of these results are doubtful; see the notes after them.", "substrate": {"formula": "Xe", "space_group": "Fm-3m", "lattice_lengths_A": [6.121, 6.121, 6.121], "face": "(110)", "cells_in_the_ending": 1, "outer_planes_before_relaxing": "Xe, Xe at 2.2 Å", "hse06_gap_eV": 6.97, "r2scan_rvv10_gap_without_spin_orbit_coupling_eV": 6.83, "spin_orbit_coupling_included": true, "bare_ionisation_energy_eV": 7.96, "bare_electron_affinity_eV": 0.99}, "film": {"formula": "LaCrO3", "space_group": "Pnma", "lattice_lengths_A": [5.47, 7.74, 5.513], "face": "(001)", "cells_in_the_ending": 1, "outer_planes_before_relaxing": "O₂, O at 1.1 Å, La₂Cr₂ at 1.5 Å, O at 1.9 Å (the cut goes through a plane of O₄, and leaves it partly filled, with O₂)", "on_the_relaxed_bare_face": "each element's outermost atom lies at a depth of 0.0 Å for O, 0.9 Å for La and 1.1 Å for Cr", "space_group_note": "The group is that without the spins. The cell was relaxed in a magnetic order of lower symmetry.", "note": "The lattice lengths are the unstrained crystal's, and the bare levels the strained film's.", "hse06_gap_eV": 4.41, "r2scan_rvv10_gap_without_spin_orbit_coupling_eV": 2.45, "spin_orbit_coupling_included": false, "bare_ionisation_energy_eV": 6.66, "bare_electron_affinity_eV": 2.25}, "fit": "2 cells of LaCrO₃(001) on 3 of Xe(110), with [010] along [1-1-2], in 79.5 Å² and 167 atoms; the film is strained by −3.1% and −3.1% in the plane and +2.5% along its normal", "values": {"valence_offset_eV": 1.84, "conduction_offset_eV": -0.72, "work_of_separation_J_per_m2": 0.21, "shortest_distance_across_A": 3.5, "interface_dipole_eV": 0.55, "alignment": "straddling (type I), with the lower conduction edge in LaCrO₃ and the higher valence edge in LaCrO₃"}, "standard_errors": {"work_of_separation_J_per_m2": 0.01, "valence_offset_eV": 0.05, "conduction_offset_eV": 0.05, "interface_dipole_eV": 0.01, "shortest_distance_across_A": 0.03}, "definitions": {"valence_offset_eV": "The film's valence edge less the substrate's.", "conduction_offset_eV": "The film's conduction edge less the substrate's.", "work_of_separation_J_per_m2": "The energy to part the interface into two relaxed slabs, with the film still strained.", "shortest_distance_across_A": "The shortest distance between an atom of the substrate and one of the film.", "interface_dipole_eV": "How far joining raises the film's levels against the substrate's, from where a common vacuum level puts them.", "standard_errors": "Rough allowances for tied endings, a field in a slab, charge in r²SCAN's bands or a semimetal's gap on the k-mesh. They aren't statistical, and leave out the method's own error."}, "search": ["the learned potential PET-MAD, with D3's dispersion, relaxed 32 placings of 2 pairs of endings, and has a work of separation of 0.14 J/m² for this one", "LaCrO₃ ends, before relaxing and in one cell of its face, in O₂, O at 1.1 Å, La₂Cr₂ at 1.5 Å, O at 1.9 Å (the cut goes through a plane of O₄, and leaves it partly filled, with O₂)", "the potential has no spin, and was given Ga in place of Cr"], "other_endings": ["in the same DFT with LaCrO₃ ending in O₂, O at 0.9 Å, La₂Cr₂ at 1.2 Å, O at 1.6 Å (the cut goes through a plane of O₄, and leaves it partly filled, with O₂), which ranks 0.01 J/m² behind: valence offset +1.95 eV, conduction offset −0.61 eV, dipole +0.53 eV and work of separation 0.19 J/m², with a bare ionisation energy of 6.54 eV for LaCrO₃ and O–Xe nearest across (its joined cell's furthest atom, of Xe, moved 1.22 Å; less sure, for a rearranged joined cell)", "another pair of endings ties with the first, in this ranking or in the potential's alone, so its values could have come first"], "bonding": "shortest distance across 3.50 Å (O–Xe, the film's atom first); contacts within 1.17 times their covalent radii and 0.7 Å of both atoms' shortest: La–Xe 3.8 per nm² at 3.71–3.99 Å", "magnetism": ["bulk LaCrO₃ is antiferromagnetic, with 2.7 µB on Cr, which came lowest from 4 collinear starts in VASP's r²SCAN before it was relaxed, by 28 meV for each magnetic atom; longer and non-collinear orders weren't tried, and the real crystal's may differ", "in our DFT code's spheres, which differ from VASP's, its magnetic atoms nearest the interface have 2.2 µB on Cr, against 2.2 µB on Cr at the bare face; inside the slab they have 2.2 µB on Cr", "LaCrO₃'s cells are counted as magnetic ones, and its slab's moments needn't cancel", "LaCrO₃'s edges leave out spin–orbit coupling", "with spins started as in the bulk, the joined cell has 0.0 µB, and its parts 0.0"], "moments_of_the_structures_atoms_bohr_magnetons": [0.0, 0.0, 0.0, -0.0, 0.0, -0.0, -0.0, -0.0, -0.0, 0.0, 0.0, 0.0, 0.0, -0.0, -0.0, -0.0, -0.0, -0.0, -0.0, 0.0, 0.0, -0.0, -0.0, 0.0, 0.0, 0.0, 0.0, 0.03, -0.03, 0.0, -0.0, 2.19, -2.2, 0.0, 0.0, -0.01, 0.0, 0.0, -0.0, 0.0, 0.0, -2.23, 2.24, 0.0, -0.0, 0.01, 0.01, -0.01, -0.0, -0.0, 0.0, 2.25, -2.25, 0.0, -0.0, -0.0, -0.0, 0.0, -0.0, 0.0, -0.0, -2.25, 2.25, -0.0, 0.0, 0.0, 0.0, -0.0, -0.0, -0.0, 0.0, 2.25, -2.25, -0.0, -0.0, -0.0, 0.0, -0.0, 0.0, 0.0, 0.0, -2.23, 2.23, -0.0, 0.0, -0.0, -0.01, 0.0, 0.0, -0.0, 0.0, 2.18, -2.18, -0.0, -0.0, -0.03, 0.03, 0.03, -0.03, 0.0, -0.0, 2.19, -2.2, 0.0, 0.0, -0.01, 0.0, 0.0, -0.0, 0.0, 0.0, -2.23, 2.24, 0.0, -0.0, 0.01, 0.01, -0.01, -0.0, -0.0, 0.0, 2.25, -2.25, 0.0, -0.0, -0.0, -0.0, 0.0, -0.0, 0.0, -0.0, -2.25, 2.25, -0.0, 0.0, 0.0, 0.0, -0.0, -0.0, -0.0, 0.0, 2.25, -2.25, -0.0, -0.0, -0.0, 0.0, 0.0, 0.0, 0.0, -0.0, -2.24, 2.24, 0.0, 0.0, -0.0, -0.01, 0.0, 0.0, 0.0, -0.0, 2.17, -2.19, 0.0, 0.0, -0.03, 0.03], "structure": {"cell_A": [[4.328, 6.121, 0.0], [-8.656, 6.121, 0.0], [0.0, 0.0, 53.76]], "symbols": "Xe Xe Xe Xe Xe Xe Xe Xe Xe Xe Xe Xe Xe Xe Xe Xe Xe Xe Xe Xe Xe Xe Xe Xe Xe Xe Xe O O O La Cr Cr La O O O O O O La Cr Cr La O O O O O O La Cr Cr La O O O O O O La Cr Cr La O O O O O O La Cr Cr La O O O O O O La Cr Cr La O O O O O O La Cr Cr La O O O O O O La Cr Cr La O O O O O O La Cr Cr La O O O O O O La Cr Cr La O O O O O O La Cr Cr La O O O O O O La Cr Cr La O O O O O O La Cr Cr La O O O O O O La Cr Cr La O O O", "substrate_atoms": 27, "positions_from_the_learned_potential_A": [[-4.35, 6.12, 7.25], [-2.19, 9.18, 9.51], [-4.35, 6.12, 11.72], [-2.16, 9.18, 13.94], [-4.33, 6.12, 16.11], [-2.16, 9.18, 18.27], [-4.3, 6.1, 20.52], [-2.11, 9.09, 22.82], [-4.26, 6.05, 25.06], [4.31, 6.12, 7.25], [2.14, 3.06, 9.51], [4.3, 6.12, 11.72], [2.16, 3.06, 13.94], [0.0, 0.0, 16.11], [2.16, 3.06, 18.27], [-8.63, 6.12, 20.42], [-6.44, 9.17, 22.71], [-8.61, 6.11, 24.6], [-0.02, 6.12, 7.25], [-2.19, 3.06, 9.51], [-0.03, 6.12, 11.72], [-2.16, 3.06, 13.94], [0.0, 6.12, 16.11], [-2.16, 3.06, 18.27], [0.04, 6.13, 20.53], [-2.11, 3.14, 22.83], [0.13, 6.17, 25.07], [0.41, 1.83, 46.51], [-4.55, 10.13, 46.5], [-4.28, 7.52, 45.9], [-4.25, 12.1, 45.41], [-5.12, 5.91, 45.41], [-3.37, 9.12, 45.41], [-6.4, 9.03, 45.61], [2.24, 7.54, 45.3], [2.21, 5.0, 44.28], [0.09, 2.43, 43.8], [-4.22, 9.57, 43.78], [-6.36, 6.97, 44.18], [-4.25, 12.12, 42.97], [0.09, 4.47, 42.58], [-7.5, 7.53, 42.6], [-5.34, 10.59, 42.62], [-2.1, 10.62, 42.64], [-6.4, 9.05, 42.23], [2.3, 5.49, 41.32], [-0.1, 1.95, 41.17], [-4.15, 10.1, 41.11], [-6.62, 6.56, 41.13], [-4.27, 7.54, 40.2], [-4.29, 12.15, 39.78], [-5.33, 5.99, 39.78], [-3.17, 9.05, 39.78], [-6.38, 9.03, 39.78], [2.26, 7.51, 39.36], [2.14, 4.95, 38.45], [0.29, 2.37, 38.43], [-4.35, 9.54, 38.28], [-6.21, 6.96, 38.3], [-4.24, 12.1, 37.37], [0.11, 4.44, 36.95], [-7.5, 7.52, 36.96], [-5.33, 10.59, 36.95], [-2.12, 10.62, 36.96], [-6.43, 9.06, 36.54], [2.34, 5.51, 35.63], [-0.13, 1.97, 35.61], [-4.15, 10.1, 35.46], [-6.62, 6.56, 35.48], [-4.27, 7.54, 34.55], [-4.29, 12.15, 34.13], [-5.33, 5.99, 34.13], [-3.17, 9.05, 34.13], [-6.38, 9.03, 34.13], [2.26, 7.51, 33.71], [2.2, 4.94, 32.87], [0.17, 2.41, 32.65], [-4.28, 9.55, 32.58], [-6.31, 7.02, 32.79], [-4.25, 12.12, 31.66], [0.07, 4.44, 31.25], [-7.5, 7.52, 31.3], [-5.33, 10.58, 31.3], [-2.09, 10.59, 31.35], [-6.41, 9.05, 30.96], [2.18, 5.48, 30.16], [0.06, 1.94, 29.67], [-4.23, 10.06, 29.64], [-6.38, 6.5, 30.13], [-4.25, 7.53, 28.63], [-4.25, 12.13, 28.29], [-5.52, 6.07, 28.5], [-2.97, 8.99, 28.52], [-6.41, 9.06, 28.52], [2.29, 7.51, 28.0], [2.54, 4.9, 27.42], [-6.71, 7.09, 27.42], [-3.92, 4.89, 46.51], [-0.22, 7.07, 46.5], [0.05, 4.46, 45.9], [0.08, 9.04, 45.41], [-0.79, 2.85, 45.41], [0.96, 6.06, 45.41], [-2.08, 5.97, 45.61], [-2.08, 10.6, 45.3], [-2.12, 8.06, 44.28], [-4.24, 5.49, 43.8], [0.11, 6.51, 43.78], [-2.03, 3.91, 44.18], [0.07, 9.06, 42.97], [-4.24, 7.53, 42.58], [-3.17, 4.47, 42.6], [-1.01, 7.53, 42.62], [2.23, 7.56, 42.64], [-2.08, 5.99, 42.23], [-2.03, 8.55, 41.32], [-4.43, 5.01, 41.17], [0.18, 7.04, 41.11], [-2.3, 3.5, 41.13], [0.06, 4.48, 40.2], [0.04, 9.09, 39.78], [-1.01, 2.93, 39.78], [1.16, 5.99, 39.78], [-2.05, 5.97, 39.78], [-2.07, 10.57, 39.36], [-2.19, 8.01, 38.45], [-4.04, 5.43, 38.43], [-0.02, 6.48, 38.28], [-1.88, 3.9, 38.3], [0.09, 9.04, 37.37], [-4.21, 7.5, 36.95], [-3.17, 4.46, 36.96], [-1.01, 7.52, 36.95], [2.2, 7.56, 36.96], [-2.1, 6.0, 36.54], [-1.99, 8.57, 35.63], [-4.46, 5.03, 35.61], [0.18, 7.04, 35.46], [-2.3, 3.5, 35.48], [0.06, 4.48, 34.55], [0.04, 9.09, 34.13], [-1.01, 2.93, 34.13], [1.16, 5.99, 34.13], [-2.05, 5.97, 34.13], [-2.07, 10.57, 33.71], [-2.13, 8.0, 32.86], [-4.16, 5.47, 32.64], [0.04, 6.48, 32.56], [-1.98, 3.96, 32.78], [0.08, 9.05, 31.67], [-4.24, 7.51, 31.25], [-3.17, 4.46, 31.28], [-0.99, 7.52, 31.28], [2.24, 7.53, 31.35], [-2.08, 5.99, 30.92], [-2.12, 8.55, 30.15], [-4.27, 4.98, 29.63], [0.1, 7.02, 29.59], [-2.07, 3.43, 30.12], [0.08, 4.46, 28.63], [0.08, 9.06, 28.22], [-1.2, 3.0, 28.5], [1.36, 5.93, 28.51], [-2.08, 6.0, 28.47], [-2.09, 10.6, 28.01], [-1.82, 7.99, 27.39], [-2.37, 4.0, 27.38]], "relaxed_positions_A": [[-4.35, 6.12, 7.25], [-2.19, 9.18, 9.51], [-4.35, 6.12, 11.72], [-2.16, 9.18, 13.94], [-4.33, 6.12, 16.11], [-2.16, 9.18, 18.27], [-4.35, 6.07, 20.58], [-2.08, 9.1, 22.92], [-4.28, 6.02, 25.14], [4.31, 6.12, 7.25], [2.14, 3.06, 9.51], [4.3, 6.12, 11.72], [2.16, 3.06, 13.94], [0.0, 0.0, 16.11], [2.16, 3.06, 18.27], [-8.64, 6.1, 20.47], [-6.4, 9.19, 22.75], [-8.61, 6.1, 24.62], [-0.02, 6.12, 7.25], [-2.19, 3.06, 9.51], [-0.03, 6.12, 11.72], [-2.16, 3.06, 13.94], [0.0, 6.12, 16.11], [-2.16, 3.06, 18.27], [0.08, 6.13, 20.58], [-2.19, 3.13, 22.85], [0.12, 6.09, 25.15], [0.4, 1.83, 46.46], [-4.56, 10.14, 46.45], [-4.29, 7.53, 45.85], [-4.25, 12.11, 45.35], [-5.12, 5.91, 45.36], [-3.37, 9.13, 45.36], [-6.41, 9.04, 45.56], [2.24, 7.54, 45.25], [2.2, 5.0, 44.23], [0.09, 2.44, 43.75], [-4.23, 9.58, 43.73], [-6.36, 6.98, 44.13], [-4.26, 12.13, 42.92], [0.08, 4.48, 42.53], [-7.51, 7.54, 42.55], [-5.35, 10.6, 42.56], [-2.1, 10.63, 42.59], [-6.41, 9.06, 42.18], [2.29, 5.5, 41.27], [-0.1, 1.96, 41.12], [-4.16, 10.11, 41.06], [-6.63, 6.57, 41.08], [-4.27, 7.54, 40.15], [-4.29, 12.15, 39.73], [-5.34, 6.0, 39.73], [-3.18, 9.06, 39.73], [-6.38, 9.03, 39.73], [2.25, 7.52, 39.31], [2.14, 4.96, 38.4], [0.28, 2.37, 38.38], [-4.36, 9.55, 38.23], [-6.21, 6.96, 38.25], [-4.24, 12.11, 37.32], [0.11, 4.44, 36.9], [-7.5, 7.53, 36.9], [-5.34, 10.59, 36.9], [-2.13, 10.62, 36.9], [-6.43, 9.07, 36.49], [2.34, 5.52, 35.58], [-0.14, 1.98, 35.55], [-4.16, 10.11, 35.41], [-6.63, 6.57, 35.43], [-4.27, 7.54, 34.5], [-4.29, 12.15, 34.08], [-5.34, 6.0, 34.08], [-3.18, 9.06, 34.08], [-6.38, 9.03, 34.08], [2.25, 7.52, 33.66], [2.19, 4.95, 32.8], [0.19, 2.41, 32.63], [-4.3, 9.54, 32.55], [-6.3, 7.01, 32.72], [-4.25, 12.12, 31.63], [0.08, 4.44, 31.21], [-7.5, 7.53, 31.26], [-5.33, 10.58, 31.27], [-2.09, 10.59, 31.29], [-6.41, 9.06, 30.92], [2.17, 5.49, 30.08], [0.04, 1.93, 29.7], [-4.23, 10.08, 29.68], [-6.37, 6.51, 30.05], [-4.25, 7.53, 28.63], [-4.25, 12.13, 28.33], [-5.5, 6.07, 28.45], [-3.0, 9.0, 28.47], [-6.41, 9.06, 28.51], [2.26, 7.52, 28.04], [2.55, 4.91, 27.42], [-6.73, 7.09, 27.41], [-3.93, 4.89, 46.46], [-0.23, 7.08, 46.45], [0.04, 4.47, 45.85], [0.07, 9.05, 45.35], [-0.8, 2.85, 45.36], [0.96, 6.07, 45.36], [-2.08, 5.98, 45.56], [-2.09, 10.6, 45.25], [-2.12, 8.06, 44.23], [-4.24, 5.5, 43.75], [0.1, 6.52, 43.73], [-2.04, 3.92, 44.13], [0.07, 9.07, 42.92], [-4.24, 7.54, 42.53], [-3.18, 4.48, 42.55], [-1.02, 7.54, 42.56], [2.23, 7.57, 42.59], [-2.08, 6.0, 42.18], [-2.03, 8.56, 41.27], [-4.43, 5.02, 41.12], [0.17, 7.05, 41.06], [-2.3, 3.51, 41.08], [0.06, 4.48, 40.15], [0.03, 9.09, 39.73], [-1.01, 2.94, 39.73], [1.15, 6.0, 39.73], [-2.05, 5.97, 39.73], [-2.08, 10.58, 39.31], [-2.19, 8.02, 38.4], [-4.05, 5.43, 38.38], [-0.03, 6.49, 38.23], [-1.88, 3.9, 38.25], [0.09, 9.05, 37.32], [-4.22, 7.5, 36.9], [-3.18, 4.47, 36.9], [-1.01, 7.53, 36.9], [2.2, 7.56, 36.9], [-2.11, 6.01, 36.49], [-1.99, 8.58, 35.58], [-4.46, 5.04, 35.55], [0.17, 7.05, 35.41], [-2.3, 3.51, 35.43], [0.06, 4.48, 34.5], [0.03, 9.09, 34.08], [-1.01, 2.94, 34.08], [1.15, 6.0, 34.08], [-2.05, 5.97, 34.08], [-2.08, 10.58, 33.66], [-2.14, 8.01, 32.79], [-4.14, 5.47, 32.62], [0.02, 6.48, 32.54], [-1.97, 3.95, 32.71], [0.08, 9.06, 31.63], [-4.24, 7.51, 31.21], [-3.17, 4.47, 31.25], [-1.0, 7.52, 31.25], [2.23, 7.53, 31.29], [-2.09, 6.0, 30.89], [-2.15, 8.55, 30.07], [-4.28, 4.98, 29.67], [0.09, 7.03, 29.64], [-2.05, 3.44, 30.04], [0.07, 4.47, 28.62], [0.08, 9.07, 28.3], [-1.18, 3.0, 28.46], [1.33, 5.93, 28.46], [-2.08, 6.0, 28.47], [-2.09, 10.6, 28.04], [-1.8, 8.01, 27.4], [-2.38, 4.0, 27.38]], "largest_force_eV_per_A": 0.061}, "notes_on_the_results": {"warnings": ["LaCrO₃'s bare levels, and so the dipole, are those of its partly filled plane, and may be far from a real surface's. So may the line-up, where the crystals hardly bond."]}, "run_times": ["structure search with the learned potential PET-MAD and D3 (167 atoms): 440 s on 16 vCPUs (AMD EPYC).", "r²SCAN+rVV10 potentials and edges of a bulk crystal in our DFT code, 2 runs (1 to 20 atoms): 4 to 41 s each on 16 vCPUs (AMD EPYC, Intel Xeon).", "HSE06 band edges of a bulk crystal in our DFT code, 2 runs (1 to 20 atoms): 6 to 23 s each on 16 vCPUs (AMD EPYC).", "r²SCAN+rVV10 relaxation of a slab in our DFT code, 5 runs (27 to 167 atoms): 38 to 2,718 s each on 16 vCPUs (Intel Xeon).", "r²SCAN+rVV10 single point of a slab in our DFT code, 2 runs (167 atoms): 192 to 340 s each on 60 vCPUs (Intel Xeon).", "r²SCAN+rVV10 single point of a slab in our DFT code, 3 runs (27 to 140 atoms): 21 to 267 s each on 16 vCPUs (Intel Xeon)."]}